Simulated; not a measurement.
{"series": "A monolayer of CuBiP₂S₆, of CuInP₂S₆'s type", "what_changes": "the vertical field", "about": "These values are gathered from the members' own records, and the series may have further members that aren't given here. A pair of members is compared in the methods that have both. The methods disagree on it if two put it in opposite orders, each by more than any stated margin, and it's otherwise too close to tell if one is within that margin. Signs are counted likewise. A percentage is null where the mean size is within the margin. Agreement between methods doesn't show that they're right.", "quantities": [{"quantity": "the gap in the polar form, in eV", "methods_and_checks": ["Plane-wave PAW DFT in VASP, for free-standing layers with static nuclei, each in its method's own structure. Any values in HSE06 or the RPA are instead single points on the r²SCAN+rVV10 structures. Each layer's type of structure is assumed, and it may never have been made in that form. A step is the electrostatic potential in the vacuum above less that below. The top of the reversal is the highest point of the path by which every cell reverses at once, with the lattice held and with no field or carriers. Its mirror image is then as high, and a path through a symmetric midway form crosses both. The response to a field wasn't checked against measurements. The atoms are held."], "members": [{"member": "−2 V/nm", "r²SCAN+rVV10": 2.351, "PBEsol": 2.05, "LDA": 2.018, "HSE06": 2.938}, {"member": "−1 V/nm", "r²SCAN+rVV10": 2.344, "PBEsol": 2.046, "LDA": 2.016}, {"member": "−0.4 V/nm", "r²SCAN+rVV10": 2.34, "PBEsol": 2.044, "LDA": 2.014}, {"member": "0 V/nm", "r²SCAN+rVV10": 2.337, "PBEsol": 2.042, "LDA": 2.013, "HSE06": 2.93}, {"member": "+0.4 V/nm", "r²SCAN+rVV10": 2.333, "PBEsol": 2.04, "LDA": 2.011}, {"member": "+1 V/nm", "r²SCAN+rVV10": 2.328, "PBEsol": 2.037, "LDA": 2.009}, {"member": "+2 V/nm", "r²SCAN+rVV10": 2.319, "PBEsol": 2.032, "LDA": 2.006, "HSE06": 2.921}], "agreement": {"margin": 0.003, "all methods": {"on_each_member's_sign": {"agree": 7, "disagree": 0}, "on_each_pair's_order": {"agree": 13, "disagree": 0, "too_close_to_tell": 8}}, "PBEsol against r²SCAN+rVV10": {"on_each_member's_sign": {"agree": 7, "disagree": 0}, "on_each_pair's_order": {"agree": 17, "disagree": 0, "too_close_to_tell": 4}, "mean_difference": -0.294, "mean_absolute_difference_as_percent_of_the_mean_size": 12.6, "mean_absolute_difference_in_changes_between_members_as_percent_of_their_mean_size": 43.7}, "LDA against r²SCAN+rVV10": {"on_each_member's_sign": {"agree": 7, "disagree": 0}, "on_each_pair's_order": {"agree": 13, "disagree": 0, "too_close_to_tell": 8}, "mean_difference": -0.324, "mean_absolute_difference_as_percent_of_the_mean_size": 13.9, "mean_absolute_difference_in_changes_between_members_as_percent_of_their_mean_size": 60.7}, "HSE06 against r²SCAN+rVV10": {"on_each_member's_sign": {"agree": 3, "disagree": 0}, "on_each_pair's_order": {"agree": 3, "disagree": 0}, "mean_difference": 0.594, "mean_absolute_difference_as_percent_of_the_mean_size": 25.4, "mean_absolute_difference_in_changes_between_members_as_percent_of_their_mean_size": 46.9}}}, {"quantity": "the energy of the top of the reversal over the polar form, in meV per cell", "methods_and_checks": ["Plane-wave PAW DFT in VASP, for free-standing layers with static nuclei, each in its method's own structure. Any values in HSE06 or the RPA are instead single points on the r²SCAN+rVV10 structures. Each layer's type of structure is assumed, and it may never have been made in that form. A step is the electrostatic potential in the vacuum above less that below. The top of the reversal is the highest point of the path by which every cell reverses at once, with the lattice held and with no field or carriers. Its mirror image is then as high, and a path through a symmetric midway form crosses both. The response to a field wasn't checked against measurements. The atoms are held."], "members": [{"member": "−2 V/nm", "r²SCAN+rVV10": 179.39, "PBEsol": 155.98, "LDA": 156.25}, {"member": "−1 V/nm", "r²SCAN+rVV10": 182.94, "PBEsol": 159.21, "LDA": 159.54}, {"member": "−0.4 V/nm", "r²SCAN+rVV10": 185.15, "PBEsol": 161.23, "LDA": 161.58}, {"member": "0 V/nm", "r²SCAN+rVV10": 186.65, "PBEsol": 162.61, "LDA": 162.98}, {"member": "+0.4 V/nm", "r²SCAN+rVV10": 188.18, "PBEsol": 164.01, "LDA": 164.39}, {"member": "+1 V/nm", "r²SCAN+rVV10": 190.51, "PBEsol": 166.17, "LDA": 166.56}, {"member": "+2 V/nm", "r²SCAN+rVV10": 194.53, "PBEsol": 169.9, "LDA": 170.29}], "agreement": {"margin": 0.05, "all methods": {"on_each_member's_sign": {"agree": 7, "disagree": 0}, "on_each_pair's_order": {"agree": 21, "disagree": 0}}, "PBEsol against r²SCAN+rVV10": {"on_each_member's_sign": {"agree": 7, "disagree": 0}, "on_each_pair's_order": {"agree": 21, "disagree": 0}, "mean_difference": -24.0, "mean_absolute_difference_as_percent_of_the_mean_size": 12.9, "mean_absolute_difference_in_changes_between_members_as_percent_of_their_mean_size": 8.1}, "LDA against r²SCAN+rVV10": {"on_each_member's_sign": {"agree": 7, "disagree": 0}, "on_each_pair's_order": {"agree": 21, "disagree": 0}, "mean_difference": -23.7, "mean_absolute_difference_as_percent_of_the_mean_size": 12.7, "mean_absolute_difference_in_changes_between_members_as_percent_of_their_mean_size": 7.3}}}, {"quantity": "the energy of the mirror image of the reversal's top over the polar form, in meV per cell", "methods_and_checks": ["Plane-wave PAW DFT in VASP, for free-standing layers with static nuclei, each in its method's own structure. Any values in HSE06 or the RPA are instead single points on the r²SCAN+rVV10 structures. Each layer's type of structure is assumed, and it may never have been made in that form. A step is the electrostatic potential in the vacuum above less that below. The top of the reversal is the highest point of the path by which every cell reverses at once, with the lattice held and with no field or carriers. Its mirror image is then as high, and a path through a symmetric midway form crosses both. The response to a field wasn't checked against measurements. The atoms are held."], "members": [{"member": "−2 V/nm", "r²SCAN+rVV10": 173.5, "PBEsol": 149.77, "LDA": 151.05}, {"member": "−1 V/nm", "r²SCAN+rVV10": 180.0, "PBEsol": 156.11, "LDA": 156.94}, {"member": "−0.4 V/nm", "r²SCAN+rVV10": 183.97, "PBEsol": 159.99, "LDA": 160.54}, {"member": "0 V/nm", "r²SCAN+rVV10": 186.65, "PBEsol": 162.61, "LDA": 162.98}, {"member": "+0.4 V/nm", "r²SCAN+rVV10": 189.35, "PBEsol": 165.25, "LDA": 165.43}, {"member": "+1 V/nm", "r²SCAN+rVV10": 193.45, "PBEsol": 169.27, "LDA": 169.16}, {"member": "+2 V/nm", "r²SCAN+rVV10": 200.41, "PBEsol": 176.11, "LDA": 175.49}], "agreement": {"margin": 0.05, "all methods": {"on_each_member's_sign": {"agree": 7, "disagree": 0}, "on_each_pair's_order": {"agree": 21, "disagree": 0}}, "PBEsol against r²SCAN+rVV10": {"on_each_member's_sign": {"agree": 7, "disagree": 0}, "on_each_pair's_order": {"agree": 21, "disagree": 0}, "mean_difference": -24.0, "mean_absolute_difference_as_percent_of_the_mean_size": 12.9, "mean_absolute_difference_in_changes_between_members_as_percent_of_their_mean_size": 2.1}, "LDA against r²SCAN+rVV10": {"on_each_member's_sign": {"agree": 7, "disagree": 0}, "on_each_pair's_order": {"agree": 21, "disagree": 0}, "mean_difference": -23.7, "mean_absolute_difference_as_percent_of_the_mean_size": 12.7, "mean_absolute_difference_in_changes_between_members_as_percent_of_their_mean_size": 9.2}}}]}